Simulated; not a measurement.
{"title": "Diffusion of I through Ni, as an interstitial", "series": ["I in elemental metals, between the sites", "Light impurities in Ni, between the sites"], "method": "Plane-wave PAW DFT in VASP 6.6.1, in a neutral periodic cell of the ideal crystal, of fixed size, with no spin–orbit coupling. The crystal is treated as wholly ferromagnetic, even above its Curie point, and RPBE leads since r²SCAN overstates such metals' magnetism. No other magnetic order was tried. The learned potentials PET-OMat-S 1.0 and PET-MAD-S 1.6 proposed structures and shaped the optimiser's steps, and give none of the values. RPBE relaxed them with quicker settings: a coarse 2×2×2 k-mesh, a smearing of 0.2 eV, a cutoff of 400 eV, and softer PAW datasets, some with fewer semicore shells. Those also gave the guest's force constants, by central differences with the host held still. Its final energies are single points at 500 eV, with the recommended or harder datasets, on a 6×6×6 mesh in the coarse mesh's density (Harris's energy), extrapolated from a smearing of 0.1 eV to none. For those each structure was given any symmetry that it had within 0.1 Å, and stretched to those datasets' lattice, which was relaxed at 800 eV. r²SCAN and PBEsol gave single points at those structures on the coarse mesh, stretched to each one's own lattice, and take RPBE's correction for the mesh and its force constants. Each relaxed its own gases and elements.", "search": "Between them the potentials found 12 forms and tried 157 paths. RPBE's runs on those that could matter numbered 44 for single points, 4 for relaxations and 4 for searches for saddles. Each new saddle that converged was followed down to its ends. Twenty random cases were searched again, harder and from another seed but with the same potentials. They gave no path that was over 0.02 eV (1%) lower. The guest may push out a host atom that stays near, but the crystal has no other defect. In a real film, grain boundaries are often much faster than the lattice.", "definitions": "A migration barrier is the highest saddle of the lowest path found on which the guest can travel without end in those directions, over its lowest form. Directions are on the conventional cell's three axes. The diffusivity is a lone interstitial's, from harmonic transition-state theory for each hop found, summed over the crystal's network of them. It counts only the guest's own vibrations, and leaves out the host's, tunnelling, recrossing, expansion, melting and changes of phase. The theory fails where a barrier is under a few kT, and an error of 0.1 eV is 0.75 decades at 400 °C. The activation energy and D₀ are those of the tangent to ln D against 1/kT. The permeability is the interstitials' steady flux times a film's thickness, with 1 bar of each named gas on one side and no guest on the other. It assumes a dilute solution, surfaces in equilibrium with the gases, and that no compound of the guest forms, so under a reactive gas it's only a coefficient, to be scaled down to the guest's real activity. A relaxation volume is the defect's swelling of the crystal at a fixed shape: the rise in the cell's pressure times its volume, over the bulk modulus for an even scaling of the perfect crystal. A free crystal's can differ much where the crystal is anisotropic or its atoms shift under pressure, and a small one even in sign. The strain energy is roughly what the even swelling would release, and hasn't been taken off.", "known_errors": "We found no sound measurement for this sort of guest and host, so these values are unchecked. In tests, a still finer mesh moved barriers by up to 0.04 eV (3%) in eight cases, harder datasets at 600 eV by up to 0.01 eV (1%) in six, and a self-consistent density by as much in five. The fine mesh's own correction can be 0.2 eV (about 10%), so the path that the coarse one chose may not be quite the lowest. The cell's size wasn't tested. Relaxation volumes come from the coarse mesh, and were up to 12% off for five interstitials, and probably about 20% for copper's vacancy, though one doubtful test gave 50%. A hop that seemed to lie well under the highest had only one single point, which can miss its top.", "doubts": ["Some of these results are doubtful; see the notes after them."], "host": {"name": "Ni", "structure": "face-centred cubic", "space_group": "Fm-3m (225)", "RPBE lattice constants, Å": [3.554, 3.554, 3.554], "RPBE bulk modulus, under a uniform stretch with no relaxation, GPa": 175, "supercell": "108 sites, about 10 Å or more from their images", "moment, μB per atom": {"RPBE": 0.66, "r²SCAN": 0.73, "PBEsol": 0.61}}, "traps": "In RPBE, a vacancy binds this guest by 5.42 eV. With vacancies in equilibrium, RPBE has only about 10^-29 of the guests as interstitials at 400 °C. So a measured diffusivity would be that much lower, unless the guest moves faster with vacancies, which wasn't calculated. Such traps lower the effective diffusivity, but not the steady permeation by interstitials.", "values": {"migration barrier in all three dimensions, eV": {"static": {"RPBE": 0.69, "r²SCAN": 0.92, "PBEsol": 0.92}, "with zero-point energies": {"RPBE": 0.69, "r²SCAN": 0.92, "PBEsol": 0.92}}, "agreement": "RPBE, r²SCAN and PBEsol put the lowest static barrier from 0.69 to 0.92 eV, a spread of 33% of RPBE's value. Only RPBE is at its own minimum and saddle, which may explain part of that.", "diffusivity": {"log₁₀ D, with D in m²/s": {"100 °C": {"RPBE": -17.1, "r²SCAN": -20.2, "PBEsol": -20.0}, "400 °C": {"RPBE": -13.0, "r²SCAN": -14.7, "PBEsol": -14.6}, "800 °C": {"RPBE": -11.1, "r²SCAN": -12.2, "PBEsol": -12.1}}, "activation energy at 400 °C, eV": {"RPBE": 0.67, "r²SCAN": 0.91, "PBEsol": 0.89}, "log₁₀ D₀ at 400 °C, with D₀ in m²/s": {"RPBE": -8.0, "r²SCAN": -7.9, "PBEsol": -7.9}}, "log₁₀ of the permeability, in atoms m⁻¹ s⁻¹": {"under I₂": {"100 °C": {"RPBE": -83.5, "r²SCAN": -99.6, "PBEsol": -83.8}, "400 °C": {"RPBE": -38.3, "r²SCAN": -47.3, "PBEsol": -38.5}, "800 °C": {"RPBE": -17.3, "r²SCAN": -22.9, "PBEsol": -17.4}}, "under HI and H₂": {"100 °C": {"RPBE": -84.7, "r²SCAN": -101.3, "PBEsol": -85.6}, "400 °C": {"RPBE": -39.2, "r²SCAN": -48.4, "PBEsol": -39.7}, "800 °C": {"RPBE": -18.0, "r²SCAN": -23.8, "PBEsol": -18.3}}}}, "the lowest form, in RPBE": {"form": "The guest is on a site of Ni, 0.02 Å from its centre. Site with no atom of its own within 0.7 Å: Ni (3.5 Å from the guest). An atom of Ni (3.7 Å from the guest) lies off the sites, or shares one. An atom of Ni (3.7 Å from the guest) lies off the sites, or shares one.", "guest's nearest atoms' distances, Å": {"Ni": [2.57, 2.57, 2.61, 2.61, 2.61, 2.61, 2.63, 2.63, 2.63, 2.63, 2.63, 2.63]}, "guest's Bader charge, e": -0.03, "guest's Bader volume, Å³": 18.0, "guest's moment, μB": 0.03, "change in the cell's moment, μB": -3.1, "quanta of the guest's vibrations, meV": [15, 15, 16], "relaxation volume, Å³": 32.3, "strain energy of the fixed cell, eV": 0.47, "atoms around the guest (x y z from it, Å)": "Ni -1.58 -2.02 0.00; Ni -1.58 2.02 0.00; Ni 1.85 0.00 -1.84; Ni 1.85 0.00 1.84; Ni -1.90 0.00 -1.79; Ni -1.90 0.00 1.79; Ni 0.04 1.85 -1.86; Ni 0.04 -1.85 -1.86; Ni 0.04 1.85 1.86; Ni 0.04 -1.85 1.86; Ni 1.87 1.85 0.00; Ni 1.87 -1.85 0.00"}, "the highest saddle for travel in all three dimensions, in RPBE": {"on a hop in which": "the guest moves 2.18 Å, an atom of Ni moves 2.07 Å and an atom of Ni moves 2.07 Å", "form": "The guest lies 1.41 Å from the nearest site, which is one of Ni. Sites with no atom of their own within 0.7 Å: Ni (1.4 Å from the guest), Ni (1.4 Å from the guest). An atom of Ni (2.2 Å from the guest) lies off the sites, or shares one. An atom of Ni (2.2 Å from the guest) lies off the sites, or shares one.", "guest's nearest atoms' distances, Å": {"Ni": [2.24, 2.24, 2.3, 2.3, 2.43, 2.43, 2.64, 2.64]}, "guest's Bader charge, e": 0.09, "guest's Bader volume, Å³": 16.9, "guest's moment, μB": 0.01, "change in the cell's moment, μB": -4.0, "quanta of the guest's vibrations across the path, meV": [23, 24], "relaxation volume, Å³": 35.2, "strain energy of the fixed cell, eV": 0.56, "atoms around the guest (x y z from it, Å)": "Ni 2.16 -0.58 0.00; Ni -0.58 2.16 0.00; Ni -0.55 -0.55 -2.16; Ni -0.55 -0.55 2.16; Ni -2.38 -0.49 0.00; Ni -0.49 -2.38 0.00; Ni 1.37 1.37 -1.81; Ni 1.37 1.37 1.81; Ni -2.23 1.37 -1.79; Ni 1.37 -2.23 -1.79; Ni -2.23 1.37 1.79; Ni 1.37 -2.23 1.79"}, "path": {"about": "These hops can be repeated without end, with any steps between forms that differ by under 0.35 Å, which are taken to have no barrier and aren't listed. Energies here are RPBE's with the quicker settings, which can be 0.1 eV or more off, over form A, which is the lowest. A form with no energy wasn't fully relaxed in DFT, and its shape may be a learned potential's.", "forms": {"A": {"energy, eV": 0.0, "form": "The guest is on a site of Ni, 0.02 Å from its centre. Site with no atom of its own within 0.7 Å: Ni (3.5 Å from the guest). An atom of Ni (3.7 Å from the guest) lies off the sites, or shares one. An atom of Ni (3.7 Å from the guest) lies off the sites, or shares one.", "guest's nearest atoms' distances, Å": {"Ni": [2.57, 2.57, 2.61, 2.61, 2.61, 2.61, 2.63, 2.63, 2.63, 2.63, 2.63, 2.63]}}, "B": {"energy, eV": 0.08, "form": "The guest is on a site of Ni, 0.36 Å from its centre. Site with no atom of its own within 0.7 Å: Ni (2.8 Å from the guest). An atom of Ni (2.3 Å from the guest) lies off the sites, or shares one. An atom of Ni (3.5 Å from the guest) lies off the sites, or shares one.", "guest's nearest atoms' distances, Å": {"Ni": [2.32, 2.42, 2.45, 2.45, 2.49, 2.58, 2.58, 2.68, 2.68, 2.8, 3.02, 3.02]}}, "C": {"energy, eV": 0.14, "form": "The guest is on a site of Ni, 0.24 Å from its centre. Site with no atom of its own within 0.7 Å: Ni (3.8 Å from the guest). An atom of Ni (2.4 Å from the guest) lies off the sites, or shares one. An atom of Ni (4.5 Å from the guest) lies off the sites, or shares one.", "guest's nearest atoms' distances, Å": {"Ni": [2.41, 2.49, 2.49, 2.49, 2.49, 2.62, 2.62, 2.62, 2.62, 2.96, 2.96, 2.96, 2.96]}}}, "hops": [{"from": "A", "to": "B", "top, eV": null, "note": "No saddle was shown to join these forms. The path is a learned potential's or a straight one, which DFT checked only by single points."}, {"from": "B", "to": "C", "top, eV": null, "note": "No saddle was shown to join these forms. The path is a learned potential's or a straight one, which DFT checked only by single points."}, {"from": "C", "to": "C", "in which": "the guest moves 2.18 Å, an atom of Ni moves 2.07 Å and an atom of Ni moves 2.07 Å", "top, eV": 0.66}, {"from": "C", "to": "B", "top, eV": null, "note": "No saddle was shown to join these forms. The path is a learned potential's or a straight one, which DFT checked only by single points."}, {"from": "B", "to": "A", "top, eV": null, "note": "No saddle was shown to join these forms. The path is a learned potential's or a straight one, which DFT checked only by single points."}]}, "notes_on_the_results": {"doubts": ["In the lowest interstitial at least one of the host's atoms has left its own site, which may take a high barrier. The values assume that such an atom stays near, though it may go off altogether and leave the guest with a vacancy. By the quicker settings, the guest in the undisturbed crystal lies about 0.8 eV higher, and would have a higher solution energy, a stronger binding to vacancies and perhaps a lower barrier, by up to that much.", "The fixed cell holds 0.47 eV of strain with the lowest interstitial, and in a larger one its energy would probably be lower by half of that or more.", "The fixed cell holds 0.56 eV of strain with the highest saddle, and in a larger one its energy would probably be lower by half of that or more."]}, "run_times": ["a perfect crystal, relaxed in r²SCAN in VASP, 2 runs (1 atoms): 64 to 125 s each on 32 vCPUs (AMD EPYC).", "a perfect crystal, relaxed in PBEsol in VASP, 2 runs (1 atoms): 43 to 77 s each on 32 vCPUs (AMD EPYC, Intel Xeon).", "a perfect crystal, relaxed in RPBE in VASP, 3 runs (1 atoms): 54 to 93 s each on 32 vCPUs (AMD EPYC).", "a reference gas, relaxed in r²SCAN in VASP, with its vibrations, 3 runs (2 atoms): 191 to 381 s each on 16 vCPUs (AMD EPYC, Intel Xeon).", "a reference gas, relaxed in PBEsol in VASP, with its vibrations, 3 runs (2 atoms): 65 to 195 s each on 16 vCPUs (AMD EPYC).", "a reference gas, relaxed in RPBE in VASP, with its vibrations, 3 runs (2 atoms): 65 to 102 s each on 16 vCPUs (AMD EPYC).", "single points in RPBE in VASP, with Bader charges by critic2, and RPBE's levels on the fine mesh, 5 runs (108 to 109 atoms): 2,336 to 6,688 s each on 32 vCPUs (AMD EPYC, Intel Xeon).", "a r²SCAN single point in VASP, on the coarse mesh, 5 runs (108 to 109 atoms): 4,050 to 8,643 s each on 16 vCPUs (AMD EPYC, Intel Xeon).", "a PBEsol single point in VASP, on the coarse mesh, 5 runs (108 to 109 atoms): 2,035 to 3,934 s each on 16 vCPUs (AMD EPYC).", "a search for forms and paths with the learned potential PET-OMat-S 1.0, which only proposes structures (109 atoms): 780 s on 8 vCPUs (AMD EPYC).", "a search for forms and paths with the learned potential PET-MAD-S 1.6, which only proposes structures (109 atoms): 2,042 s on 8 vCPUs (AMD EPYC).", "the choice of the next runs, with any further paths from the learned potential PET-OMat-S 1.0, 19 runs: 2 to 11 s each on 4 vCPUs (AMD EPYC).", "a RPBE single point in VASP, to screen a proposed structure, 44 runs (109 atoms): 1,236 to 2,999 s each on 16 vCPUs (AMD EPYC, Intel Xeon).", "a RPBE relaxation in VASP, with the guest's force constants, 4 runs (109 atoms): 2,297 to 2,672 s each on 32 vCPUs (AMD EPYC, Intel Xeon).", "a RPBE search for a saddle in VASP, with the guest's force constants and a descent to its ends, 4 runs (109 atoms): 1,557 to 6,527 s each on 32 vCPUs (AMD EPYC, Intel Xeon)."]}